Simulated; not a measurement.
{"material": "Imma Zn₂SnO₄(100) [spinel (110)] on F-43m AlSb(110)", "family": "junctions of semiconductors and insulators", "design": {"substrate": "AlSb", "film": "Zn2SnO4", "fit": 1}, "method": "One abrupt interface between two stoichiometric slabs in vacuum, at 0 K, with the film strained to the substrate. Indices are on the axes of each space group's standard setting. Each crystal was relaxed beforehand in r²SCAN+rVV10 in VASP. The learned potential PET-MAD ranked its faces and endings, and with D3 chose the arrangement, and but for magnetic metals and some other magnets set the film's thinning and inner displacements and each slab's far face, which DFT holds as they are. r²SCAN+rVV10 in our DFT code (PAW, 480 eV, dipole correction) relaxed up to 6 Å on each side of the interface, and the same atoms of each slab alone, for up to three pairs of endings. The values are those of the pair with the highest work of separation less the cost of its two cuts, which is the potential's less what the bare slabs gain in DFT. Band edges are those of the unstrained bulk crystals in HSE06, plus any spin–orbit shift from r²SCAN in VASP, lined up by the atoms' potentials in each slab's middle, and followed to the interface along any field there.", "check_against_measurements": {"summary": "The valence offsets were compared with published measurements on 103 pairs, whatever face was measured, and the conduction offsets on 40, many of them derived from measured gaps. They were 0.91 and 0.93 eV off (root mean square). Half of the valence offsets were within 0.38 eV, but 19 missed by over 1 eV, and the worst by 3.9 eV. Sorted afterwards, those with a face that is said to be made neutral by a partly filled plane, or with a warning of a field, did no better than predicting no change, and those with a gap of over 6 eV were about 1.2 eV off. The work and the dipole are unchecked. About a fifth of the library was added after this comparison: most of its magnets, ordered alloys and semimetals, every crystal of over 24 atoms, and those with Pr, Nd or a noble gas.", "properties": {"valence offset": {"bar": "missed, with a mean error in a change of 0.92 eV, against a bar of 0.35 and 1.76 for predicting no change", "least_change_taken_as_resolved": "0.95 eV"}, "conduction offset": {"bar": "missed, with a mean error in a change of 0.70 eV, against a bar of 0.35 and 1.42 for predicting no change", "least_change_taken_as_resolved": "0.95 eV"}}}, "known_limit": "Our DFT code often warns that a k-mesh, which is shifted off Γ, lacks the crystal's symmetry. For 107 bulk crystals with that warning, the HSE06 gaps were within 0.1 eV of VASP's. Its effect on the slabs is untested.", "warnings": ["Zn₂SnO₄ is a small ordered cell, which stands for a crystal whose mixed atoms are usually disordered. Its gap and band edges may differ from a random one's by a few tenths of an eV.", "Nothing tests how far the two crystals would react in time, or whether this interface could be grown. Other faces, endings or oxygen contents can give very different values."], "caution": "Some of these results are doubtful; see the notes after them.", "substrate": {"formula": "AlSb", "space_group": "F-43m", "lattice_lengths_A": [6.165, 6.165, 6.165], "face": "(110)", "cells_in_the_ending": 1, "outer_planes_before_relaxing": "AlSb, AlSb at 2.2 Å", "on_the_relaxed_bare_face": "each element's outermost atom lies at a depth of 0.0 Å for Sb and 0.8 Å for Al", "hse06_gap_eV": 1.55, "r2scan_rvv10_gap_without_spin_orbit_coupling_eV": 1.45, "spin_orbit_coupling_included": true, "bare_ionisation_energy_eV": 5.07, "bare_electron_affinity_eV": 3.52}, "film": {"formula": "Zn2SnO4", "space_group": "Imma", "lattice_lengths_A": [5.984, 6.236, 8.66], "face": "(100)", "cells_in_the_ending": 1, "outer_planes_before_relaxing": "ZnSnO₂, Zn₂O₄ at 1.5 Å, Zn₂Sn₂O₄ at 3.0 Å (the cut goes through a plane of Zn₂Sn₂O₄, and leaves it partly filled, with ZnSnO₂)", "on_the_relaxed_bare_face": "each element's outermost atom lies at a depth of 0.0 Å for O, 0.7 Å for Sn and 0.9 Å for Zn", "note": "The lattice lengths are the unstrained crystal's, and the bare levels the strained film's.", "hse06_gap_eV": 2.82, "r2scan_rvv10_gap_without_spin_orbit_coupling_eV": 1.53, "spin_orbit_coupling_included": true, "bare_ionisation_energy_eV": 7.62, "bare_electron_affinity_eV": 4.81}, "fit": "1 cell of Zn₂SnO₄(100) on 2 of AlSb(110), with [010] along [001], in 53.8 Å² and 156 atoms; the film is strained by +0.7% and −1.1% in the plane and +0.1% along its normal", "values": {"valence_offset_eV": -2.26, "conduction_offset_eV": -1.0, "work_of_separation_J_per_m2": 1.75, "shortest_distance_across_A": 1.74, "interface_dipole_eV": 0.29, "alignment": "staggered (type II), with the lower conduction edge in Zn₂SnO₄ and the higher valence edge in AlSb"}, "standard_errors": {}, "definitions": {"valence_offset_eV": "The film's valence edge less the substrate's.", "conduction_offset_eV": "The film's conduction edge less the substrate's.", "work_of_separation_J_per_m2": "The energy to part the interface into two relaxed slabs, with the film still strained.", "shortest_distance_across_A": "The shortest distance between an atom of the substrate and one of the film.", "interface_dipole_eV": "How far joining raises the film's levels against the substrate's, from where a common vacuum level puts them."}, "search": ["the learned potential PET-MAD, with D3's dispersion, relaxed 30 placings of 2 pairs of endings, and has a work of separation of 1.70 J/m² for this one", "AlSb ends, before relaxing and in one cell of its face, in AlSb, AlSb at 2.2 Å", "Zn₂SnO₄ ends, before relaxing and in one cell of its face, in ZnSnO₂, Zn₂O₄ at 1.5 Å, Zn₂Sn₂O₄ at 3.0 Å (the cut goes through a plane of Zn₂Sn₂O₄, and leaves it partly filled, with ZnSnO₂)", "Zn₂SnO₄'s indices are on its ordered cell's axes, and its (100) is the (110) face of its parent spinel"], "other_endings": ["in the same DFT with Zn₂SnO₄ ending in ZnO₂, Zn₂Sn₂O₄ at 1.5 Å, Zn₂O₄ at 3.0 Å (the cut goes through a plane of Zn₂O₄, and leaves it partly filled, with ZnO₂), which ranks 0.32 J/m² behind: valence offset −2.75 eV, conduction offset −1.49 eV, dipole −0.44 eV and work of separation 1.31 J/m², with a bare ionisation energy of 7.38 eV for Zn₂SnO₄ and O–Al nearest across (its joined cell's furthest atom, of Al, moved 0.74 Å; less sure, for charge in r²SCAN's own bands)"], "bonding": "shortest distance across 1.74 Å (O–Al, the film's atom first); contacts within 1.17 times their covalent radii and 0.7 Å of both atoms' shortest: O–Al 3.7 per nm² at 1.74–1.82 Å, Zn–Sb 1.9 per nm² at 2.59 Å, Sn–Sb 1.9 per nm² at 3.05 Å", "structure": {"cell_A": [[0.0, 6.165, 0.0], [-8.719, 0.0, 0.0], [0.0, 0.0, 61.44]], "symbols": "Al Sb Al Sb Al Sb Al Sb Al Sb Al Sb Al Sb Al Sb Al Sb Al Sb Al Sb Al Sb Al Sb Al Sb Al Sb Al Sb Al Sb Al Sb Al Sb Al Sb Al Sb Al Sb Zn Sn O O O O Zn Zn O O Zn Zn Sn Sn O O O O O O Zn Zn O O Zn Zn Sn Sn O O O O O O Zn Zn O O Zn Zn Sn Sn O O O O O O Zn Zn O O Zn Zn Sn Sn O O O O O O Zn Zn O O Zn Zn Sn Sn O O O O O O Zn Zn O O Zn Zn Sn Sn O O O O O O Zn Zn O O Zn Zn Sn Sn O O O O O O Zn Zn O O Zn Sn O O", "substrate_atoms": 44, "positions_from_the_learned_potential_A": [[-4.37, 0.49, 7.51], [-2.18, 1.73, 6.7], [-2.18, 3.06, 9.03], [-4.36, 4.61, 9.16], [-4.36, 0.02, 11.32], [-2.18, 1.57, 11.28], [-2.18, 3.08, 13.48], [-4.36, 4.62, 13.48], [-4.36, 0.0, 15.66], [-2.18, 1.54, 15.66], [-2.18, 3.08, 17.84], [-4.36, 4.62, 17.84], [-4.36, 0.0, 20.02], [-2.18, 1.54, 20.02], [-2.18, 3.08, 22.2], [-4.36, 4.62, 22.2], [-4.38, 6.15, 24.39], [-2.19, 1.53, 24.36], [-2.22, 3.06, 26.54], [-4.38, 4.67, 26.59], [-4.29, 6.1, 28.9], [-2.13, 1.64, 28.78], [-0.01, 0.49, 7.51], [-6.54, 1.73, 6.7], [-6.54, 3.06, 9.03], [-8.72, 4.61, 9.16], [-0.0, 0.02, 11.32], [-6.54, 1.57, 11.28], [-6.54, 3.08, 13.48], [-8.72, 4.62, 13.48], [0.0, 0.0, 15.66], [-6.54, 1.54, 15.66], [-6.54, 3.08, 17.84], [0.0, 4.62, 17.84], [-8.72, 0.0, 20.02], [-6.54, 1.54, 20.02], [-6.54, 3.08, 22.2], [-8.72, 4.62, 22.2], [-8.72, 6.16, 24.39], [-6.54, 1.55, 24.37], [-6.53, 3.04, 26.59], [-0.02, 4.59, 26.53], [-8.7, 6.06, 28.76], [-6.55, 1.48, 28.77], [-5.54, 0.79, 53.97], [-2.35, 1.33, 54.13], [-0.55, 0.8, 54.58], [-4.21, 1.69, 54.74], [-2.47, 5.99, 52.85], [-2.39, 2.94, 52.96], [-0.41, 6.01, 52.88], [-4.28, 3.06, 52.67], [-6.72, 6.14, 52.85], [-6.39, 2.96, 52.78], [-1.15, 3.0, 51.47], [-3.55, 6.1, 51.3], [-6.68, 4.53, 51.48], [-6.74, 1.5, 51.35], [-4.65, 4.48, 51.33], [-8.71, 4.63, 51.53], [-4.67, 1.53, 51.33], [-0.04, 1.35, 51.41], [-6.71, 3.05, 49.98], [-6.73, 6.06, 50.02], [-4.56, 3.01, 49.85], [-0.14, 6.07, 49.9], [-2.35, 3.01, 49.8], [-2.28, 6.08, 49.77], [-5.46, 6.1, 48.39], [-7.92, 3.0, 48.39], [-2.33, 1.46, 48.39], [-2.33, 4.55, 48.39], [-0.29, 1.36, 48.39], [-4.37, 1.57, 48.39], [-0.29, 4.65, 48.39], [-4.38, 4.45, 48.39], [-2.32, 6.09, 46.98], [-2.35, 3.0, 46.98], [-0.15, 6.09, 46.89], [-4.51, 3.0, 46.89], [-6.71, 6.09, 46.81], [-6.68, 3.01, 46.81], [-1.1, 3.01, 45.4], [-3.56, 6.08, 45.4], [-6.69, 4.55, 45.4], [-6.69, 1.46, 45.4], [-4.65, 4.44, 45.4], [-0.02, 4.65, 45.39], [-4.65, 1.56, 45.4], [-0.02, 1.36, 45.4], [-6.68, 3.01, 43.99], [-6.71, 6.09, 43.99], [-4.51, 3.0, 43.9], [-0.15, 6.09, 43.9], [-2.35, 3.0, 43.81], [-2.32, 6.09, 43.81], [-5.46, 6.1, 42.4], [-7.92, 3.0, 42.4], [-2.33, 1.46, 42.4], [-2.33, 4.55, 42.4], [-0.29, 1.36, 42.4], [-4.37, 1.57, 42.4], [-0.29, 4.65, 42.4], [-4.38, 4.45, 42.4], [-2.32, 6.09, 40.99], [-2.35, 3.0, 40.99], [-0.15, 6.09, 40.9], [-4.51, 3.0, 40.9], [-6.71, 6.09, 40.81], [-6.68, 3.01, 40.81], [-1.1, 3.01, 39.4], [-3.56, 6.08, 39.4], [-6.69, 4.55, 39.4], [-6.69, 1.46, 39.4], [-4.65, 4.44, 39.41], [-0.02, 4.65, 39.4], [-4.65, 1.56, 39.4], [-0.02, 1.36, 39.4], [-6.68, 3.01, 37.99], [-6.71, 6.09, 37.99], [-4.51, 3.0, 37.91], [-0.15, 6.09, 37.91], [-2.35, 3.0, 37.82], [-2.32, 6.09, 37.82], [-5.46, 6.1, 36.41], [-7.92, 3.0, 36.41], [-2.33, 1.46, 36.41], [-2.33, 4.55, 36.41], [-0.29, 1.36, 36.41], [-4.37, 1.57, 36.41], [-0.29, 4.65, 36.41], [-4.38, 4.45, 36.41], [-2.29, 6.09, 34.98], [-2.39, 3.0, 35.02], [-0.12, 6.09, 34.95], [-4.56, 2.99, 34.97], [-6.71, 6.12, 34.84], [-6.65, 2.99, 34.78], [-1.15, 3.0, 33.47], [-3.4, 6.06, 33.24], [-6.67, 4.59, 33.43], [-6.69, 1.45, 33.35], [-4.62, 4.49, 33.45], [-8.71, 4.57, 33.47], [-4.64, 1.47, 33.37], [-0.02, 1.41, 33.39], [-6.47, 3.08, 31.99], [-6.92, 6.08, 32.03], [-4.3, 3.01, 32.19], [-0.28, 6.06, 32.1], [-2.42, 2.89, 31.96], [-2.12, 5.77, 31.74], [-7.37, 3.4, 30.29], [-2.17, 4.18, 30.48], [-0.07, 4.8, 30.08], [-4.04, 4.77, 30.0]], "relaxed_positions_A": [[-4.37, 0.49, 7.51], [-2.18, 1.73, 6.7], [-2.18, 3.06, 9.03], [-4.36, 4.61, 9.16], [-4.36, 0.02, 11.32], [-2.18, 1.57, 11.28], [-2.18, 3.08, 13.48], [-4.36, 4.62, 13.48], [-4.36, 0.0, 15.66], [-2.18, 1.54, 15.66], [-2.18, 3.08, 17.84], [-4.36, 4.62, 17.84], [-4.36, 0.0, 20.02], [-2.18, 1.54, 20.02], [-2.18, 3.08, 22.2], [-4.36, 4.62, 22.2], [-4.37, 6.15, 24.39], [-2.19, 1.52, 24.36], [-2.21, 3.07, 26.53], [-4.37, 4.68, 26.61], [-4.29, 6.1, 28.94], [-2.13, 1.65, 28.8], [-0.01, 0.49, 7.51], [-6.54, 1.73, 6.7], [-6.54, 3.06, 9.03], [-8.72, 4.61, 9.16], [-0.0, 0.02, 11.32], [-6.54, 1.57, 11.28], [-6.54, 3.08, 13.48], [-8.72, 4.62, 13.48], [0.0, 0.0, 15.66], [-6.54, 1.54, 15.66], [-6.54, 3.08, 17.84], [0.0, 4.62, 17.84], [-8.72, 0.0, 20.02], [-6.54, 1.54, 20.02], [-6.54, 3.08, 22.2], [-8.72, 4.62, 22.2], [-8.71, 6.17, 24.38], [-6.53, 1.55, 24.38], [-6.52, 3.05, 26.58], [-0.01, 4.6, 26.54], [-8.7, 6.07, 28.79], [-6.55, 1.49, 28.79], [-5.54, 0.78, 53.97], [-2.35, 1.32, 54.13], [-0.54, 0.8, 54.58], [-4.21, 1.69, 54.74], [-2.47, 5.98, 52.85], [-2.39, 2.94, 52.96], [-0.41, 6.01, 52.88], [-4.27, 3.06, 52.67], [-6.72, 6.13, 52.85], [-6.39, 2.95, 52.79], [-1.15, 3.0, 51.47], [-3.54, 6.09, 51.3], [-6.67, 4.53, 51.49], [-6.74, 1.5, 51.36], [-4.64, 4.48, 51.33], [-8.71, 4.62, 51.53], [-4.67, 1.52, 51.33], [-0.04, 1.35, 51.41], [-6.71, 3.04, 49.98], [-6.72, 6.06, 50.02], [-4.55, 3.0, 49.85], [-0.13, 6.07, 49.9], [-2.35, 3.01, 49.8], [-2.28, 6.08, 49.77], [-5.46, 6.09, 48.4], [-7.92, 2.99, 48.4], [-2.33, 1.46, 48.4], [-2.33, 4.54, 48.4], [-0.29, 1.36, 48.4], [-4.37, 1.56, 48.39], [-0.28, 4.64, 48.39], [-4.37, 4.44, 48.4], [-2.31, 6.09, 46.99], [-2.34, 3.0, 46.99], [-0.15, 6.08, 46.9], [-4.51, 3.0, 46.9], [-6.7, 6.08, 46.81], [-6.67, 3.0, 46.81], [-1.1, 3.01, 45.4], [-3.56, 6.08, 45.4], [-6.69, 4.54, 45.4], [-6.69, 1.46, 45.4], [-4.64, 4.44, 45.4], [-0.01, 4.64, 45.4], [-4.64, 1.56, 45.4], [-0.01, 1.36, 45.4], [-6.67, 3.0, 43.99], [-6.7, 6.08, 43.99], [-4.51, 3.0, 43.9], [-0.15, 6.08, 43.9], [-2.34, 3.0, 43.81], [-2.31, 6.09, 43.81], [-5.46, 6.09, 42.4], [-7.92, 2.99, 42.4], [-2.33, 1.46, 42.4], [-2.33, 4.54, 42.4], [-0.29, 1.36, 42.4], [-4.37, 1.56, 42.4], [-0.28, 4.64, 42.4], [-4.37, 4.44, 42.4], [-2.31, 6.09, 40.99], [-2.34, 3.0, 40.99], [-0.15, 6.08, 40.9], [-4.51, 3.0, 40.9], [-6.7, 6.08, 40.82], [-6.67, 3.0, 40.82], [-1.1, 3.01, 39.41], [-3.56, 6.08, 39.41], [-6.69, 4.54, 39.41], [-6.69, 1.46, 39.41], [-4.64, 4.44, 39.41], [-0.01, 4.64, 39.4], [-4.64, 1.56, 39.4], [-0.01, 1.36, 39.41], [-6.67, 3.0, 38.0], [-6.7, 6.08, 38.0], [-4.51, 3.0, 37.91], [-0.15, 6.08, 37.91], [-2.34, 3.0, 37.82], [-2.31, 6.09, 37.82], [-5.46, 6.09, 36.41], [-7.92, 2.99, 36.41], [-2.33, 1.46, 36.41], [-2.33, 4.54, 36.41], [-0.29, 1.36, 36.41], [-4.37, 1.56, 36.41], [-0.28, 4.64, 36.41], [-4.37, 4.44, 36.41], [-2.29, 6.09, 34.99], [-2.38, 3.0, 35.03], [-0.12, 6.08, 34.94], [-4.55, 2.99, 34.97], [-6.71, 6.12, 34.84], [-6.65, 2.98, 34.8], [-1.16, 3.0, 33.46], [-3.4, 6.06, 33.24], [-6.66, 4.58, 33.44], [-6.68, 1.45, 33.36], [-4.62, 4.49, 33.46], [-8.71, 4.57, 33.47], [-4.63, 1.47, 33.37], [-0.01, 1.41, 33.4], [-6.48, 3.07, 32.0], [-6.91, 6.08, 32.04], [-4.31, 3.01, 32.18], [-0.27, 6.05, 32.09], [-2.42, 2.89, 31.97], [-2.12, 5.77, 31.76], [-7.37, 3.42, 30.31], [-2.17, 4.18, 30.49], [-0.08, 4.81, 30.09], [-4.04, 4.74, 30.01]], "largest_force_eV_per_A": 0.035}, "notes_on_the_results": {"warnings": ["Zn₂SnO₄'s bare levels, and so the dipole, are those of its partly filled plane, and may be far from a real surface's. So may the line-up, where the crystals hardly bond.", "The crystals have begun to react or mix, and the values include that. These atoms have lost at least half of their shortest bonds to their own crystal, and are bonded to the other: 1 O of Zn₂SnO₄ (from Zn to Al)."]}, "run_times": ["structure search with the learned potential PET-MAD and D3 (156 atoms): 344 s on 16 vCPUs (Intel Xeon).", "r²SCAN+rVV10 potentials and edges of a bulk crystal in our DFT code, 2 runs (2 to 14 atoms): 8 to 10 s each on 16 vCPUs (AMD EPYC).", "HSE06 band edges of a bulk crystal in our DFT code, 2 runs (2 to 14 atoms): 15 s each on 16 vCPUs (AMD EPYC).", "r²SCAN+rVV10 relaxation of a slab in our DFT code, 5 runs (44 to 156 atoms): 23 to 473 s each on 16 vCPUs (AMD EPYC, Intel Xeon).", "r²SCAN+rVV10 single point of a slab in our DFT code, 5 runs (44 to 156 atoms): 40 to 283 s each on 16 vCPUs (AMD EPYC)."]}